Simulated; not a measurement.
{"formula": "Sr5TaN5", "space_group": "Pbcm", "property": "elastic stiffness", "method": {"name": "r²SCAN, from the stresses under strains of about 1% with the atoms relaxed, at 0 K", "program": "dft", "known_error": "In our tests of r²SCAN on semiconductors and insulators without moments, the bulk modulus was typically 6% from the measured one (167 crystals), and the shear modulus 4%, mostly too high (57)."}, "notes": ["The constants are the independent ones, in Voigt's notation, with x along a and y in the plane of a and b.", "The first three moduli are a polycrystal's, as Hill's means of Reuss's and Voigt's bounds, and they give the sound speeds and the Debye temperature. The hydrostatic bulk modulus is a single crystal's, in the limit of zero pressure. The minimum conductivity is Cahill's estimate of what vibrations alone would carry in the same solid fully disordered, at high temperature, and isn't the crystal's.", "An elastically stable crystal can still have unstable vibrations.", "The values leave out spin–orbit coupling.", "The remaining notes are on the crystal's structure and ground state.", "The gap in r²SCAN is typically 20 to 30% too narrow, by our tests."], "structure": {"cell": {"a": 6.455, "b": 17.897, "c": 7.287}, "sites": [["Sr", "4c", 0.0408, 0.25, 0], ["Sr", "4d", 0.1864, 0.0802, 0.25], ["Sr", "4d", 0.4955, 0.7346, 0.25], ["Sr", "8e", 0.2902, 0.5751, 0.0066], ["Ta", "4d", 0.2791, 0.4068, 0.25], ["N", "4d", 0.0021, 0.9484, 0.25], ["N", "4d", 0.1427, 0.676, 0.25], ["N", "4d", 0.4751, 0.4889, 0.25], ["N", "8e", 0.3517, 0.1539, 0.5321]], "relaxed_in": "r²SCAN", "starting_structure": "a guess, made by putting other elements into another crystal's structure, and relaxing or resizing it with learned potentials"}, "values": {"bulk_modulus_GPa": 79.7, "shear_modulus_GPa": 37.8, "young_modulus_GPa": 98.0, "poisson_ratio": 0.3, "elastically_stable": true, "elastic_constants_GPa": {"C11": 140, "C12": 41.3, "C13": 56.8, "C22": 147, "C23": 51.0, "C33": 132, "C44": 41.0, "C55": 40.8, "C66": 23.7}, "density_g_per_cm3": 5.44, "hydrostatic_bulk_modulus_GPa": 79.7, "bulk_modulus_bounds_GPa": [79.7, 79.7], "shear_modulus_bounds_GPa": [36.6, 39.1], "universal_anisotropy_index": 0.34, "bulk_over_shear_modulus": 2.11, "young_moduli_along_x_y_z_GPa": [113, 124, 99.8], "linear_compressibilities_along_x_y_z_per_TPa": [4.23, 4.16, 4.17], "longitudinal_sound_speed_km_per_s": 4.89, "transverse_sound_speed_km_per_s": 2.64, "mean_sound_speed_km_per_s": 2.94, "debye_temperature_K": 328, "minimum_lattice_thermal_conductivity_W_per_m_K": 0.79}, "ground_state": {"method": "r²SCAN", "program": "dft", "energy_above_hull_meV_per_atom": 0, "magnetic_order": "none"}, "run_times": {"this_property": ["r²SCAN relaxation in a fixed cell for the elastic constants, 7 runs (44 atoms, 24 k-points): from 21 s (4 steps) to 78 s (6 steps) on 16 vCPUs, summing to 5.0 min."]}}